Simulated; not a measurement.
{"formula": "V4MnSi3", "space_group": "I4/mcm", "property": "plasma frequency and Fermi velocity", "method": {"name": "r²SCAN", "program": "The DFT code and BoltzTraP2 26.3.1", "known_error": "In our tests on 28 metals, its plasma frequencies missed the measured ones by 13% in the median and were mostly too high, most of all in the magnets Fe and FeSn, at 1.7 and 2.6 times the measured."}, "notes": ["BoltzTraP2 interpolated the bands from 6122 irreducible k-points. The sums over the Fermi surface are at 300 K, without spin–orbit coupling, averaged over magnetic domains. The plasma frequency is Drude's, unscreened. All electrons are taken to have one mean free path λ, which isn't calculated. Correlations that make electrons heavier are left out.", "These are the figures of the magnetic order that is given, and can change much with that order.", "The remaining notes are on the crystal's structure and ground state.", "r²SCAN can give a metal moments that are too large, or that the real one lacks, and can choose the wrong order."], "caution": "The crystal's structure or ground state is in some doubt; see the notes after the results.", "values": {"plasma_frequency_eV": 1.4, "rms_fermi_velocity_1e5_m_per_s": 1.31, "resistivity_times_mean_free_path_1e-16_ohm_m2": 35.8, "lowest_plasma_frequency_eV": 1.35, "highest_plasma_frequency_eV": 1.43, "resistivity_times_mean_free_path_along_best_axis_1e-16_ohm_m2": 33.8, "resistivity_times_mean_free_path_along_worst_axis_1e-16_ohm_m2": 40.6}, "structure": {"cell": {"a": 9.29, "c": 4.699}, "sites": [["V", "16k", 0.0785, 0.2233, 0], ["Mn", "4b", 0, 0.5, 0.25], ["Si", "4a", 0, 0, 0.25], ["Si", "8h", 0.1619, 0.6619, 0]], "relaxed_in": "r²SCAN", "starting_structure": "a guess, made by putting other elements into a known structure and scaling its cell"}, "ground_state": {"method": "r²SCAN", "program": "dft", "energy_above_hull_meV_per_atom": 6, "magnetic_order": "antiferromagnetic"}, "notes_on_the_results": {"notes": ["The plasma frequency is 1.43 eV in the ab plane and 1.35 along c, with a root mean square of 1.40. On their own k-mesh, these sums have 0.56 states per eV and atom at the Fermi level.", "The resistivity times λ is 33.8 × 10⁻¹⁶ Ω m² in the ab plane and 40.6 along c, with a harmonic mean of 35.8.", "The remaining notes are on the crystal's structure and ground state.", "A non-collinear magnetic order, of which none was calculated, is likely to be lower.", "In its magnetic order, a distortion shifts atoms by up to 0.03 Å, which is averaged out in the structure that is given."]}, "run_times": {"this_property": ["r²SCAN single point with band energies, 35 runs (32 atoms, 324 k-points, spin-polarised): from 2.2 min (bands at 109 k-points) to 6.1 min (bands at 300 k-points) on 16 vCPUs (AMD EPYC), summing to 2.2 h.", "BoltzTraP2, band interpolation and Boltzmann transport, 4 runs (32 atoms, 30 bands): from 6 s (109 irreducible k-points) to 34 s (2,101 irreducible k-points) on 4 vCPUs (AMD EPYC), summing to 55 s.", "BoltzTraP2, band interpolation and Boltzmann transport (32 atoms, 30 bands, 6,122 irreducible k-points): 1.9 min on 32 vCPUs (AMD EPYC).", "Together these used 36 vCPU-hours."]}}